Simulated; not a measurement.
{"series": "Adsorption of Hacac on F-ended (0001) faces of semiconductors", "what_changes": "the compound", "about": "These values are gathered from the members' own records, and the series may have further members that aren't given here. A pair of members is compared in the methods that have both. The methods disagree on it if two put it in opposite orders, each by more than any stated margin, and it's otherwise too close to tell if one is within that margin. Signs are counted likewise. A percentage is null where the mean size is within the margin. Agreement between methods doesn't show that they're right.", "quantities": [{"quantity": "adsorption energy, in eV", "methods_and_checks": ["Plane-wave PAW DFT, with one adsorbate in a periodic slab's cell. A learned potential proposed the poses, r²SCAN+rVV10 relaxed the best, and the other functionals took its lowest structure, which they relaxed again on metals and left as it was elsewhere, so another form may be lower in them. Each value is for the lowest structure found in which the adsorbate stays whole, counted from the clean slab and the free adsorbate, and is negative for binding. A member that reacted in every start, or in effect in its lowest structure, is missing. Reactions weren't searched for and no barrier was calculated, so a member with no remark on a lower product may be only metastable too. Members can also differ in their cell, as each one's coverage shows, and unlike surfaces in their slab's thickness and in how fully they're ended."], "members": [{"member": "AlN(0001), with three F for every four top Al atoms", "note": "1.0 per nm²; O bonded to the surface's Al at 1.77 Å, hydrogen-bonded, with 7 Al–F bonds of the slab opened; its class is unchecked against measurements", "r²SCAN+rVV10": -4.04, "rev-vdW-DF2": -3.49, "RPBE-D3": -3.48, "HSE06-D3": -4.04, "ωB97M-V": -3.9}, {"member": "GaN(0001), with three F for every four top Ga atoms", "note": "1.0 per nm²; O bonded to the surface's Ga at 1.92 Å, hydrogen-bonded, with 7 Ga–F bonds of the slab opened; its class is unchecked against measurements", "r²SCAN+rVV10": -2.88, "rev-vdW-DF2": -2.39, "RPBE-D3": -2.35, "HSE06-D3": -2.93, "ωB97M-V": -2.85}, {"member": "fluorinated wurtzite ZnO(0001), with 5.6 bridging F per nm²", "note": "0.9 per nm²; O bonded to the surface's Zn at 2.06 Å, hydrogen-bonded, with 4 Zn–F bonds of the slab opened; its class is unchecked against measurements", "r²SCAN+rVV10": -1.82, "rev-vdW-DF2": -1.49, "RPBE-D3": -1.49, "HSE06-D3": -1.71, "ωB97M-V": -1.74}], "agreement": {"margin": 0.05, "all methods": {"on_each_member's_sign": {"agree": 3, "disagree": 0}, "on_each_pair's_order": {"agree": 3, "disagree": 0}}, "rev-vdW-DF2 against r²SCAN+rVV10": {"on_each_member's_sign": {"agree": 3, "disagree": 0}, "on_each_pair's_order": {"agree": 3, "disagree": 0}, "mean_difference": 0.457, "mean_absolute_difference_as_percent_of_the_mean_size": 15.7, "mean_absolute_difference_in_changes_between_members_as_percent_of_their_mean_size": 9.9}, "RPBE-D3 against r²SCAN+rVV10": {"on_each_member's_sign": {"agree": 3, "disagree": 0}, "on_each_pair's_order": {"agree": 3, "disagree": 0}, "mean_difference": 0.473, "mean_absolute_difference_as_percent_of_the_mean_size": 16.2, "mean_absolute_difference_in_changes_between_members_as_percent_of_their_mean_size": 10.4}, "HSE06-D3 against r²SCAN+rVV10": {"on_each_member's_sign": {"agree": 3, "disagree": 0}, "on_each_pair's_order": {"agree": 3, "disagree": 0}, "mean_difference": 0.02, "mean_absolute_difference_as_percent_of_the_mean_size": 1.8, "mean_absolute_difference_in_changes_between_members_as_percent_of_their_mean_size": 7.2}, "ωB97M-V against r²SCAN+rVV10": {"on_each_member's_sign": {"agree": 3, "disagree": 0}, "on_each_pair's_order": {"agree": 3, "disagree": 0}, "mean_difference": 0.0833, "mean_absolute_difference_as_percent_of_the_mean_size": 2.9, "mean_absolute_difference_in_changes_between_members_as_percent_of_their_mean_size": 5.0}}}]}